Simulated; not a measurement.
{"property": "energy of slip along a plane", "host": "C", "host_structure": "diamond-cubic", "slip": "slip by 1/2[1 -1 0] on (1 1 1), in the shuffle set", "condition": "+2% of biaxial strain", "series": ["The slip by 1/2[1 -1 0] on (1 1 1), in the shuffle set in diamond-cubic C, by biaxial strain"], "definition": "It's the generalised stacking-fault energy: the excess over the perfect crystal, for each unit of area, as the crystal above a plane slips on that below. Its highest value is the unstable fault energy, and isn't a dislocation's Peierls barrier. On the straight path the atoms and the cell relax only along the normal. Its second half mirrors its first. On the free path they also relax sideways, at right angles to the vector. No atom relaxes along the vector, and the plane keeps its smallest cell, so a lower route may exist. The strain lies in the fault's plane, and the crystal is free along the normal.", "method": "r²SCAN, with plane waves and PAW, in a leaning periodic cell of 22 atoms with no vacuum, and one slip plane in its 23 Å. The learned potential PET-MAD mapped 99 shifts, up to 0.9 Å to either side of the straight path, in the unstrained neutral crystal. Its lowest route gave the free path's starts. The plane waves faded out smoothly about a cutoff of 390 eV, with Gaussian smearing of 0.05 eV, and energies are taken to zero width. It was relaxed on 10×10×1 k-points, and its energy is on 18×18×1. The DFT code's search for lower electronic states ran on each final structure, and included magnetic ones. HSE06, PBEsol and LDA repeated the highest points as single points on r²SCAN's structures, at 390, 390 and 390 eV. The structures were scaled by 0.998 for PBEsol and 0.992 for LDA, which brings the pure host to that functional's own volume. HSE06 took the coarser mesh, and its energies add r²SCAN's change from that to the finer one. There is no spin–orbit coupling, and no vibration or temperature. Neighbours are listed out to 1.88 Å, or to 1.22 times the nearest one's distance if that is more.", "known_errors": "The energy of slip hasn't been checked against measurements. Cells half as long again moved six curves' tops by 0.3% on average. A search on a wider grid, with about four times the points, found no lower unbroken path for any of 20 curves drawn at random. The effect of strain or of carriers hasn't been checked against measurements.", "geometry_r2SCAN": {"vector_in_the_printed_cells_ang": [1.284, -2.224, 0.0], "its_length_ang": 2.568, "gap_between_the_atomic_planes_ang": 1.54}, "straight_path": {"highest_energy_mJ_per_m2": {"r2SCAN": 8915, "HSE06": 9798, "PBEsol": 9576, "LDA": 9931}, "agreement": "The methods agree on the sign. They span 1.02e+03, or 11% of their mean size.", "its_share_of_the_vector": 0.5, "steepest_slope_r2SCAN_GPa": 129.98, "curve_r2SCAN": {"share_of_the_vector": [0.1, 0.2, 0.3, 0.4, 0.5], "energy_mJ_per_m2": [793, 3086, 6322, 8682, 8915], "restoring_stress_GPa": [61.36, 114.28, 126.37, 26.63, 0.0], "expansion_along_the_normal_ang": [0.01, 0.04, 0.16, 0.58, 0.82], "gap_on_the_mesh_eV": [4.12, 3.21, 1.21, 0.72, 1.18], "largest_moment_muB": [0.0, 0.0, 0.0, 0.41, 0.52], "shortest_distance_across_the_plane_ang": ["C–C 1.56", "C–C 1.65", "C–C 1.87", "C–C 2.45", "C–C 2.80"]}, "at_the_highest_point_r2SCAN": {"on_the_coarser_mesh_mJ_per_m2": 8915, "nearest_inequivalent_atoms": [{"element": "C", "height_ang": -5.28, "neighbours_ang": "1 C at 1.545, 3 C at 1.568", "bader_charge_e": 0.0, "moment_muB": -0.01}, {"element": "C", "height_ang": -3.74, "neighbours_ang": "1 C at 1.545, 3 C at 1.565", "bader_charge_e": 0.0, "moment_muB": -0.02}, {"element": "C", "height_ang": -3.24, "neighbours_ang": "3 C at 1.565, 1 C at 1.607", "bader_charge_e": -0.02, "moment_muB": -0.09}, {"element": "C", "height_ang": -1.63, "neighbours_ang": "3 C at 1.531, 1 C at 1.607", "bader_charge_e": 0.06, "moment_muB": -0.07}, {"element": "C", "height_ang": -1.25, "neighbours_ang": "3 C at 1.531", "bader_charge_e": -0.04, "moment_muB": -0.52}], "cell_ang": [[2.568, 0.0, 0.0], [1.284, 2.224, 0.0], [0.642, 0.371, 23.388]], "atoms_ang": ["C 3.851 2.224 0.322", "C 1.284 0.741 0.834", "C 1.284 0.741 2.374", "C 2.568 1.482 2.886", "C 2.568 1.482 4.426", "C 3.851 2.224 4.937", "C 3.851 2.224 6.482", "C 1.284 0.741 6.983", "C 1.284 0.741 8.590", "C 2.568 1.482 8.975", "C 0.642 0.371 11.466", "C 1.926 1.112 11.850", "C 1.926 1.112 13.457", "C 3.209 1.853 13.958", "C 3.209 1.853 15.503", "C 0.642 0.371 16.015", "C 0.642 0.371 17.555", "C 1.926 1.112 18.067", "C 1.926 1.112 19.607", "C 3.209 1.853 20.119", "C 3.209 1.853 21.658", "C 0.642 0.371 22.170"]}}, "free_path": {"highest_energy_mJ_per_m2": {"r2SCAN": 8695, "HSE06": 9560, "PBEsol": 8895, "LDA": 9175}, "agreement": "The methods agree on the sign. They span 865, or 10% of their mean size.", "its_share_of_the_vector": 0.5, "curve_r2SCAN": {"share_of_the_vector": [0.1, 0.2, 0.3, 0.4, 0.5, 0.6, 0.7, 0.8, 0.9], "energy_mJ_per_m2": [791, 3066, 6261, 8489, 8695, 8489, 6261, 3066, 791], "restoring_stress_GPa": [61.12, 113.05, 124.37, 24.3, 0.0, -24.3, -124.37, -113.05, -61.12], "expansion_along_the_normal_ang": [0.01, 0.04, 0.15, 0.51, 0.66, 0.51, 0.15, 0.04, 0.01], "move_to_the_side_ang": [-0.01, -0.05, -0.11, -0.32, -0.53, -0.32, -0.11, -0.05, -0.01], "gap_on_the_mesh_eV": [4.1, 3.11, 1.05, 0.57, 0.89, 0.57, 1.05, 3.11, 4.1], "largest_moment_muB": [0.0, 0.0, 0.0, 0.37, 0.47, 0.37, 0.0, 0.0, 0.0], "shortest_distance_across_the_plane_ang": ["C–C 1.56", "C–C 1.65", "C–C 1.87", "C–C 2.40", "C–C 2.70", "C–C 2.40", "C–C 1.87", "C–C 1.65", "C–C 1.56"]}, "at_the_highest_point_r2SCAN": {"on_the_coarser_mesh_mJ_per_m2": 8694, "nearest_inequivalent_atoms": [{"element": "C", "height_ang": -5.2, "neighbours_ang": "1 C at 1.545, 3 C at 1.568", "bader_charge_e": 0.0, "moment_muB": -0.01}, {"element": "C", "height_ang": -3.66, "neighbours_ang": "1 C at 1.545, 3 C at 1.565", "bader_charge_e": 0.0, "moment_muB": -0.02}, {"element": "C", "height_ang": -3.16, "neighbours_ang": "3 C at 1.565, 1 C at 1.600", "bader_charge_e": -0.02, "moment_muB": -0.08}, {"element": "C", "height_ang": -1.56, "neighbours_ang": "3 C at 1.534, 1 C at 1.600", "bader_charge_e": 0.06, "moment_muB": -0.06}, {"element": "C", "height_ang": -1.16, "neighbours_ang": "3 C at 1.534", "bader_charge_e": -0.04, "moment_muB": -0.47}], "cell_ang": [[2.568, 0.0, 0.0], [1.284, 2.224, 0.0], [0.184, 0.106, 23.226]], "atoms_ang": ["C 4.018 2.320 0.411", "C 1.450 0.837 0.923", "C 1.450 0.837 2.463", "C 2.734 1.578 2.975", "C 2.734 1.578 4.515", "C 4.018 2.320 5.026", "C 4.018 2.320 6.570", "C 1.450 0.837 7.072", "C 1.446 0.835 8.673", "C 2.728 1.575 9.067", "C 0.356 0.206 11.391", "C 1.638 0.946 11.785", "C 1.634 0.944 13.385", "C 2.918 1.685 13.887", "C 2.918 1.685 15.432", "C 0.351 0.202 15.943", "C 0.350 0.202 17.483", "C 1.634 0.943 17.995", "C 1.634 0.943 19.534", "C 2.917 1.684 20.046", "C 2.918 1.685 21.586", "C 0.350 0.202 22.098"]}}, "perfect_crystal_r2SCAN": {"space_group": "Fd-3m (227)", "unstrained_cell_to_which_the_indices_refer": {"a_ang": 3.56, "b_ang": 3.56, "c_ang": 3.56, "alpha": 90.0, "beta": 90.0, "gamma": 90.0}, "bulk_modulus_at_fixed_shape_and_sites_GPa": 452, "unstrained_gap_eV": 4.36, "stress_xx_yy_zz_GPa_tension_positive": [23.5, 23.5, 0.0], "atoms": [{"element": "C", "neighbours_ang": "1 C at 1.540, 3 C at 1.568", "bader_charge_e": 0.0}]}, "run_times": ["r²SCAN relaxation of the perfect crystal, in the DFT code (2 atoms): 6 s on 8 vCPUs (AMD EPYC).", "a search of paths of slip on the learned potential PET-MAD (12 atoms): 23 s on 16 vCPUs (AMD EPYC).", "r²SCAN single points of the perfect crystal, in the DFT code (22 atoms): 61 s on 8 vCPUs (Intel Xeon).", "r²SCAN relaxations and single points along a slip, in the DFT code, 3 runs (22 atoms): 132 to 716 s each on 16 vCPUs (AMD EPYC, Intel Xeon).", "HSE06 single points on r²SCAN's structures, in the DFT code (22 atoms): 265 s on 16 vCPUs (AMD EPYC).", "PBEsol search for the perfect crystal's volume, in the DFT code (2 atoms): 3 s on 8 vCPUs (AMD EPYC).", "PBEsol single points on r²SCAN's structures, in the DFT code (22 atoms): 49 s on 16 vCPUs (AMD EPYC).", "LDA search for the perfect crystal's volume, in the DFT code (2 atoms): 3 s on 8 vCPUs (AMD EPYC).", "LDA single points on r²SCAN's structures, in the DFT code (22 atoms): 60 s on 16 vCPUs (AMD EPYC)."]}